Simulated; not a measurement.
{"formula": "EuCu3Se3", "space_group": "R-3", "property": "magnetic ground state among collinear orders", "method": {"name": "r²SCAN", "program": "dft", "known_error": "On compounds whose moments are Eu's in our tests, it told rightly whether a magnet has a net moment or is an antiferromagnet in 40 of 65, gave a net moment to 25 of the 51 antiferromagnets, and gave moments to all 6 that have no magnetic order. Its competing phases and elements may have used any of our builds. Put on one zero, their energies agreed within 0.13 meV per atom in nine of ten, but about one magnetic run in fifty ended in another state."}, "notes": ["The moments are spins alone, and a site's is that within a sphere whose radius is about 0.4 of its atom's shortest bond.", "The polarisation is averaged over about 0.1 eV.", "Eu's filled 4f levels lie too high, and can add states of one spin at the Fermi level, so the polarisation may be far too large.", "r²SCAN puts Eu's filled 4f levels too high, which narrows the gap of a compound of divalent Eu or closes it, and its volume can be 5% too small.", "r²SCAN can choose the wrong magnetic order in a metal."], "caution": "Some of these results are doubtful; see the notes after them.", "values": {"magnetic_order": "ferromagnetic", "kind_of_order_is_decided_in_this_method": false, "net_moment_μB_per_formula_unit": 6.31, "magnetisation_T": 0.51, "site_moments_μB": {"Eu": 6.64, "Cu": -0.07, "Se": -0.06}, "spin_polarisation_at_fermi_level_percent": 54, "list_of_orders": [{"order": "parallel spins", "energy_meV_per_magnetic_atom": 0}, {"order": "spins opposed in 1/3 of the Eu–Eu pairs at 4.02 Å and none at 6.89 Å", "energy_meV_per_magnetic_atom": 1.4}, {"order": "spins opposed in 1/3 of the Eu–Eu pairs at 4.02 Å and all at 6.89 Å", "energy_meV_per_magnetic_atom": 3.5}, {"order": "spins opposed in 2/3 of the Eu–Eu pairs at 4.02 Å and all at 6.89 Å", "energy_meV_per_magnetic_atom": 8.0}, {"order": "spins opposed in all of the Eu–Eu pairs at 4.02 Å and none at 6.89 Å", "energy_meV_per_magnetic_atom": 25}]}, "structure": {"cell": {"a": 6.969, "c": 20.691}, "sites": [["Eu", "6c", 0, 0, 0.1665], ["Cu", "18f", 0.0015, 0.3469, 0.6261], ["Se", "18f", 0.001, 0.3259, 0.4125]], "relaxed_in": "r²SCAN", "starting_structure": "a guess, made by putting other elements into another crystal's structure, and relaxing or resizing it with learned potentials"}, "ground_state": {"method": "r²SCAN", "program": "dft", "energy_above_hull_meV_per_atom": 18}, "notes_on_the_results": {"notes": ["By their coarse meshes of k-points, the list's energies can be several meV off.", "The magnetic order is undecided, since the lowest states are too close to rank with confidence. One of them has opposed spins and no net moment, and the values are for another.", "This is the lowest state found from 13 collinear starts. The list's distances and energies, per Eu, are from rougher runs with fewer k-points, on the structure relaxed from parallel spins. With the full k-points, and relaxed only where that promised a gain, the best other state lies 1.7 meV per Eu higher. The list leaves out further states, from +8.4 up."]}}